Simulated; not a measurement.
{"material": "Fm-3m Pt(111) on Pna2₁ MgGeN₂(100)", "family": "metals on semiconductors and insulators", "design": {"substrate": "MgGeN2", "film": "Pt", "fit": 1}, "method": "One abrupt interface between two stoichiometric slabs in vacuum, at 0 K, with the film strained to the substrate. Indices are on the axes of each space group's standard setting. Each crystal was relaxed beforehand in r²SCAN+rVV10 in VASP. The learned potential PET-MAD ranked its faces and endings, and with D3 chose the arrangement, and but for magnetic metals and some other magnets set the film's thinning and inner displacements and each slab's far face, which DFT holds as they are. r²SCAN+rVV10 in our DFT code (PAW, 480 eV, dipole correction) relaxed up to 6 Å on each side of the interface, and the same atoms of each slab alone, for up to three pairs of endings. The values are those of the pair with the highest work of separation less the cost of its two cuts, which is the potential's less what the bare slabs gain in DFT. Band edges are those of the unstrained bulk crystals in HSE06, plus any spin–orbit shift from r²SCAN in VASP, lined up by the atoms' potentials in each slab's middle, and followed to the interface along any field there.", "check_against_measurements": {"summary": "The barriers were compared with published measurements on 249 pairs, whatever face was measured and with a pair's two barriers related by its measured gap, and were 0.45 eV off for electrons and 0.53 for holes (root mean square), with the largest misses on wide gaps. Their differences between two substrates under one metal beat predicting none, though for electrons only narrowly without the gaps of over 5 eV, but those between two metals on one substrate didn't: they were 0.44 eV off against 0.38, though 70% of those measured at 0.2 eV or more had the right sign. The works were compared with those of 62 pairs, mostly from liquid drops on ceramics or glass and then raised by 28% (the median by which the solid metals' calculated surface energies exceed their liquids' measured surface tensions), and were 0.76 J/m² too high on average, most of all on nitrides, SiC and diamond, and their differences were worse than predicting none (1.04 against 0.54 J/m²). The dipole is unchecked. Where two metals' barriers were calculated to differ by 0.65 eV or more, the measured difference was typically a third of that, so a ranking of metals is the calculation's, and may not hold in real contacts. The 25 electron barriers that were calculated at 0.6 eV or less, with 1.5 eV or more for holes, were 0.5 eV too low on average. About a fifth of the library was added after this comparison: most of its magnets, ordered alloys and semimetals, every crystal of over 24 atoms, and those with Pr, Nd or a noble gas. Eleven electron barriers with those metals, seven of them Cr's, were then 0.77 eV off, or 0.43 without Cr on BN, which was 2.2 eV too low. Three more were stopped unfinished.", "properties": {"electron barrier": {"bar": "missed, with an error in a change of substrate of 0.63 eV, against a bar of 0.40 and 1.31 for predicting no change", "least_change_taken_as_resolved": "0.65 eV"}, "hole barrier": {"bar": "missed, with an error in a change of substrate of 0.80 eV, against a bar of 0.40 and 1.71 for predicting no change", "least_change_taken_as_resolved": "0.8 eV"}}, "failed": {"a barrier's change between two metals on one substrate": "an error of 0.44 eV, against a bar of 0.40 and 0.38 for predicting no change", "work of separation": "an error in a change of 1.04 J/m², against a bar of 0.45 and 0.54 for predicting no change"}}, "known_limit": "Against measurements of liquid metals on crystals with a gap, this method's works of separation did worse than predicting no change. They are those of ideal, clean faces, and can be many times the measured ones, above all on diamond, SiC and nitrides.", "warnings": ["Nothing tests how far the two crystals would react in time, or whether this interface could be grown. Other faces, endings or oxygen contents can give very different values."], "substrate": {"formula": "MgGeN2", "space_group": "Pna2_1", "lattice_lengths_A": [5.491, 6.593, 5.162], "face": "(100)", "cells_in_the_ending": 1, "outer_planes_before_relaxing": "MgGeN₂, MgGeN₂ at 1.0 Å, MgGeN₂ at 2.9 Å", "on_the_relaxed_bare_face": "each element's outermost atom lies at a depth of 0.0 Å for N, 0.1 Å for Mg and 0.5 Å for Ge", "hse06_gap_eV": 4.17, "r2scan_rvv10_gap_without_spin_orbit_coupling_eV": 3.33, "spin_orbit_coupling_included": true, "bare_ionisation_energy_eV": 6.41, "bare_electron_affinity_eV": 2.24}, "film": {"formula": "Pt", "space_group": "Fm-3m", "lattice_lengths_A": [3.935, 3.935, 3.935], "face": "(111)", "cells_in_the_ending": 1, "outer_planes_before_relaxing": "Pt, Pt at 2.3 Å", "note": "The lattice lengths are the unstrained crystal's, and the bare levels the strained film's.", "bare_work_function_eV": 5.83}, "fit": "15 cells of Pt(111) on 3 of MgGeN₂(100), with [01-1] along [01-1], in 102.1 Å² and 258 atoms; the film is strained by +1.8% and −0.3% in the plane and −0.8% along its normal", "values": {"electron_barrier_eV": 2.27, "hole_barrier_eV": 1.9, "work_of_separation_J_per_m2": 2.53, "shortest_distance_across_A": 2.1, "interface_dipole_eV": 1.32}, "standard_errors": {}, "definitions": {"electron_barrier_eV": "The substrate's conduction edge less the Fermi level.", "hole_barrier_eV": "The Fermi level less the substrate's valence edge.", "work_of_separation_J_per_m2": "The energy to part the interface into two relaxed slabs, with the film still strained.", "shortest_distance_across_A": "The shortest distance between an atom of the substrate and one of the film.", "interface_dipole_eV": "How far joining raises the film's levels against the substrate's, from where a common vacuum level puts them."}, "search": ["the learned potential PET-MAD, with D3's dispersion, relaxed 32 placings, and has a work of separation of 2.56 J/m² for this one", "MgGeN₂ ends, before relaxing and in one cell of its face, in MgGeN₂, MgGeN₂ at 1.0 Å, MgGeN₂ at 2.9 Å"], "other_endings": [], "bonding": "shortest distance across 2.10 Å (Pt–N, the film's atom first); contacts within 1.17 times their covalent radii and 0.7 Å of both atoms' shortest: Pt–N 5.9 per nm² at 2.10–2.18 Å, Pt–Ge 2.9 per nm² at 2.35–2.40 Å, Pt–Mg 7.8 per nm² at 2.58–3.11 Å", "structure": {"cell_A": [[5.162, 6.593, 0.0], [-10.324, 6.593, 0.0], [0.0, 0.0, 44.8]], "symbols": "N Mg Ge N N Ge Mg N N Mg Ge N N Ge Mg N N Mg Ge N N Ge Mg N N Mg Ge N N Ge Mg N N Mg Ge N N Ge Mg N N Mg Ge N N Ge Mg N N Mg Ge N N Ge Mg N N Mg Ge N N Ge Mg N N Mg Ge N N Ge Mg N N Mg Ge N N Ge Mg N N Mg Ge N N Ge Mg N N Mg Ge N N Ge Mg N N Mg Ge N N Ge Mg N N Mg Ge N N Ge Mg N N Mg Ge N N Ge Mg N N Mg Ge N N Ge Mg N N Mg Ge N N Ge Mg N N Mg Ge N N Ge Mg N N Mg Ge N N Ge Mg N N Mg Ge N N Ge Mg N N Mg Ge N N Ge Mg N Pt Pt Pt Pt Pt Pt Pt Pt Pt Pt Pt Pt Pt Pt Pt Pt Pt Pt Pt Pt Pt Pt Pt Pt Pt Pt Pt Pt Pt Pt Pt Pt Pt Pt Pt Pt Pt Pt Pt Pt Pt Pt Pt Pt Pt Pt Pt Pt Pt Pt Pt Pt Pt Pt Pt Pt Pt Pt Pt Pt Pt Pt Pt Pt Pt Pt Pt Pt Pt Pt Pt Pt Pt Pt Pt Pt Pt Pt Pt Pt Pt Pt Pt Pt Pt Pt Pt Pt Pt Pt", "substrate_atoms": 168, "positions_from_the_learned_potential_A": [[-4.67, 12.28, 6.94], [-7.84, 5.78, 7.03], [-2.74, 9.12, 7.46], [-4.47, 9.18, 7.23], [-1.87, 10.63, 7.8], [-5.15, 4.23, 7.82], [-0.0, 7.37, 7.88], [-2.08, 7.53, 8.03], [-4.69, 10.82, 9.69], [-2.58, 10.74, 9.82], [-2.63, 7.4, 9.87], [-4.48, 7.29, 9.9], [-7.04, 5.89, 10.58], [-5.18, 5.75, 10.63], [-0.0, 9.07, 10.69], [-2.1, 8.94, 10.77], [-4.67, 12.24, 12.43], [-7.74, 5.78, 12.51], [-2.62, 9.06, 12.57], [-4.48, 9.18, 12.65], [-1.9, 10.6, 13.31], [-5.2, 4.13, 13.38], [-0.0, 7.41, 13.45], [-2.09, 7.54, 13.53], [-4.67, 10.84, 15.17], [-2.58, 10.7, 15.26], [-2.62, 7.42, 15.32], [-4.48, 7.3, 15.39], [-7.06, 5.89, 16.05], [-5.2, 5.76, 16.13], [-0.0, 9.08, 16.19], [-2.09, 8.94, 16.27], [-4.67, 12.24, 17.92], [-7.74, 5.78, 18.0], [-2.62, 9.06, 18.06], [-4.48, 9.18, 18.14], [-1.9, 10.6, 18.8], [-5.2, 4.13, 18.87], [-0.0, 7.41, 18.94], [-2.09, 7.54, 19.02], [-4.67, 10.85, 20.65], [-2.58, 10.73, 20.77], [-2.62, 7.42, 20.82], [-4.48, 7.29, 20.88], [-7.05, 5.91, 21.64], [-5.19, 5.77, 21.64], [-0.04, 9.08, 21.58], [-2.1, 8.96, 21.75], [-4.66, 12.27, 23.4], [-7.73, 5.84, 23.68], [-2.56, 9.03, 23.58], [-4.42, 9.19, 23.57], [-1.86, 10.59, 24.36], [-5.13, 4.1, 24.34], [0.21, 7.38, 24.28], [-1.88, 7.55, 24.44], [0.49, 5.69, 6.94], [2.48, 5.78, 7.03], [-7.9, 9.12, 7.46], [0.69, 2.59, 7.23], [-7.03, 10.63, 7.8], [-5.15, 10.82, 7.82], [-5.17, 7.37, 7.88], [-7.24, 7.53, 8.03], [0.47, 4.23, 9.69], [2.58, 4.14, 9.82], [-7.8, 7.4, 9.87], [-9.64, 7.29, 9.9], [3.28, 5.89, 10.58], [-5.18, 12.34, 10.63], [-5.16, 9.07, 10.69], [-7.26, 8.94, 10.77], [0.49, 5.65, 12.43], [2.58, 5.78, 12.51], [-7.78, 9.06, 12.57], [0.68, 2.59, 12.65], [-7.06, 10.6, 13.31], [-5.2, 10.72, 13.38], [-5.16, 7.41, 13.45], [-7.25, 7.54, 13.53], [0.49, 4.24, 15.17], [2.58, 4.11, 15.26], [-7.78, 7.42, 15.32], [-9.64, 7.3, 15.39], [3.26, 5.89, 16.05], [-5.2, 12.36, 16.13], [-5.16, 9.08, 16.19], [-7.25, 8.94, 16.27], [0.49, 5.65, 17.92], [2.58, 5.78, 18.0], [-7.78, 9.06, 18.06], [0.68, 2.59, 18.14], [-7.06, 10.6, 18.8], [-5.2, 10.72, 18.87], [-5.16, 7.41, 18.94], [-7.25, 7.54, 19.02], [0.49, 4.24, 20.64], [2.59, 4.12, 20.75], [-7.76, 7.43, 20.83], [-9.62, 7.3, 20.88], [3.28, 5.89, 21.54], [-5.18, 12.37, 21.61], [-5.15, 9.08, 21.66], [-7.26, 8.97, 21.78], [0.49, 5.58, 23.3], [2.55, 5.75, 23.47], [-7.76, 9.07, 23.59], [0.71, 2.56, 23.63], [-7.04, 10.65, 24.28], [-5.14, 10.72, 24.33], [-5.06, 7.41, 24.41], [-7.1, 7.65, 24.55], [-4.67, 5.69, 6.94], [-2.68, 5.78, 7.03], [-2.74, 2.52, 7.46], [0.69, 9.18, 7.23], [-1.87, 4.04, 7.8], [0.02, 4.23, 7.82], [-0.0, 0.78, 7.88], [3.08, 7.53, 8.03], [-4.69, 4.23, 9.69], [-2.58, 4.14, 9.82], [2.53, 7.4, 9.87], [0.69, 7.29, 9.9], [-1.88, 5.89, 10.58], [-0.02, 5.75, 10.63], [-0.0, 2.48, 10.69], [-2.1, 2.35, 10.77], [-4.67, 5.65, 12.43], [-2.58, 5.78, 12.51], [-2.62, 2.47, 12.57], [0.68, 9.18, 12.65], [-1.9, 4.0, 13.31], [-0.04, 4.13, 13.38], [-0.0, 0.81, 13.45], [3.07, 7.54, 13.53], [-4.67, 4.24, 15.17], [-2.58, 4.11, 15.26], [2.54, 7.42, 15.32], [0.68, 7.3, 15.39], [-1.9, 5.89, 16.05], [-0.04, 5.76, 16.13], [-0.0, 2.48, 16.19], [-2.09, 2.35, 16.27], [-4.67, 5.65, 17.92], [-2.58, 5.78, 18.0], [-2.62, 2.47, 18.06], [0.68, 9.18, 18.14], [-1.9, 4.0, 18.8], [-0.04, 4.13, 18.87], [-0.0, 0.81, 18.94], [3.07, 7.54, 19.02], [-4.69, 4.26, 20.65], [-2.59, 4.11, 20.75], [2.55, 7.42, 20.8], [0.7, 7.29, 20.86], [-1.91, 5.88, 21.57], [-0.06, 5.75, 21.56], [0.03, 2.49, 21.66], [-2.05, 2.35, 21.74], [-4.61, 5.64, 23.41], [-2.5, 5.76, 23.63], [-2.65, 2.42, 23.5], [0.69, 9.22, 23.45], [-1.84, 3.86, 24.36], [0.03, 4.13, 24.35], [-0.14, 0.82, 24.41], [2.84, 7.47, 24.44], [-3.52, 9.75, 37.86], [-2.26, 8.73, 35.59], [-4.79, 10.78, 33.36], [-3.53, 9.72, 31.13], [-2.26, 8.71, 28.87], [-3.95, 8.15, 26.73], [-0.77, 9.31, 37.86], [0.49, 8.29, 35.59], [-2.04, 10.34, 33.36], [-0.76, 9.26, 31.12], [0.49, 8.23, 28.65], [-1.26, 7.75, 26.45], [3.02, 6.24, 37.86], [-6.05, 11.81, 35.59], [1.75, 7.26, 33.36], [2.99, 6.26, 31.13], [-6.09, 11.73, 28.97], [2.77, 4.42, 26.36], [-4.55, 12.39, 37.86], [-3.29, 11.37, 35.59], [4.5, 6.82, 33.36], [-4.57, 12.38, 31.15], [-3.33, 11.28, 28.9], [-4.88, 10.72, 26.66], [-6.96, 5.36, 37.86], [-5.7, 4.33, 35.59], [-8.23, 6.38, 33.36], [-6.99, 5.32, 31.16], [-5.75, 4.27, 28.95], [-2.17, 10.36, 26.47], [-4.21, 4.92, 37.86], [-2.95, 3.89, 35.59], [-5.48, 5.94, 33.36], [-4.22, 4.89, 31.16], [-3.0, 3.92, 28.88], [-4.57, 3.42, 26.57], [-3.18, 2.28, 37.86], [-1.92, 1.26, 35.59], [-4.45, 3.31, 33.36], [-3.2, 2.28, 31.09], [-1.97, 1.35, 28.84], [1.92, 7.48, 26.37], [-0.42, 1.84, 37.86], [-9.49, 7.41, 35.59], [-1.69, 2.87, 33.36], [-0.47, 1.87, 31.14], [-9.57, 7.41, 28.95], [4.41, 6.69, 26.81], [-7.99, 7.99, 37.86], [-6.74, 6.97, 35.59], [1.06, 2.43, 33.36], [-8.05, 8.02, 31.15], [-6.85, 6.94, 28.98], [-8.4, 6.28, 26.68], [-5.24, 7.55, 37.86], [-3.98, 6.53, 35.59], [-6.51, 8.58, 33.36], [-5.28, 7.53, 31.17], [-4.06, 6.53, 28.99], [-5.64, 5.92, 26.74], [-2.49, 7.12, 37.86], [-1.23, 6.09, 35.59], [-3.76, 8.14, 33.36], [-2.48, 7.1, 31.14], [-1.21, 6.12, 28.82], [-2.92, 5.64, 26.71], [-1.46, 4.48, 37.86], [-0.2, 3.45, 35.59], [-2.73, 5.5, 33.36], [-1.46, 4.5, 31.12], [-0.26, 3.52, 28.86], [-1.81, 3.26, 26.44], [1.3, 4.04, 37.86], [-7.77, 9.61, 35.59], [0.03, 5.06, 33.36], [1.27, 4.08, 31.11], [-7.85, 9.63, 28.84], [0.86, 2.37, 26.66], [-6.27, 10.19, 37.86], [-5.01, 9.17, 35.59], [2.78, 4.62, 33.36], [-6.31, 10.17, 31.14], [-5.15, 9.11, 28.92], [-6.74, 8.37, 26.52], [0.27, 6.68, 37.86], [1.52, 5.65, 35.59], [-1.01, 7.7, 33.36], [0.27, 6.68, 31.06], [1.59, 5.68, 28.73], [0.12, 5.19, 26.51]], "relaxed_positions_A": [[-4.67, 12.28, 6.94], [-7.84, 5.78, 7.03], [-2.74, 9.12, 7.46], [-4.47, 9.18, 7.23], [-1.87, 10.63, 7.8], [-5.15, 4.23, 7.82], [-0.0, 7.37, 7.88], [-2.08, 7.53, 8.03], [-4.69, 10.82, 9.69], [-2.58, 10.74, 9.82], [-2.63, 7.4, 9.87], [-4.48, 7.29, 9.9], [-7.04, 5.89, 10.58], [-5.18, 5.75, 10.63], [-0.0, 9.07, 10.69], [-2.1, 8.94, 10.77], [-4.67, 12.24, 12.43], [-7.74, 5.78, 12.51], [-2.62, 9.06, 12.57], [-4.48, 9.18, 12.65], [-1.9, 10.6, 13.31], [-5.2, 4.13, 13.38], [-0.0, 7.41, 13.45], [-2.09, 7.54, 13.53], [-4.67, 10.84, 15.17], [-2.58, 10.7, 15.26], [-2.62, 7.42, 15.32], [-4.48, 7.3, 15.39], [-7.06, 5.89, 16.05], [-5.2, 5.76, 16.13], [-0.0, 9.08, 16.19], [-2.09, 8.94, 16.27], [-4.67, 12.24, 17.92], [-7.74, 5.78, 18.0], [-2.62, 9.06, 18.06], [-4.48, 9.18, 18.14], [-1.9, 10.6, 18.8], [-5.2, 4.13, 18.87], [-0.0, 7.41, 18.94], [-2.09, 7.54, 19.02], [-4.67, 10.85, 20.66], [-2.58, 10.74, 20.77], [-2.63, 7.42, 20.82], [-4.48, 7.29, 20.89], [-7.05, 5.91, 21.65], [-5.19, 5.77, 21.65], [-0.04, 9.08, 21.58], [-2.1, 8.96, 21.75], [-4.66, 12.27, 23.41], [-7.73, 5.85, 23.7], [-2.56, 9.04, 23.58], [-4.42, 9.19, 23.57], [-1.86, 10.59, 24.37], [-5.13, 4.1, 24.35], [0.22, 7.38, 24.27], [-1.86, 7.55, 24.43], [0.49, 5.69, 6.94], [2.48, 5.78, 7.03], [-7.9, 9.12, 7.46], [0.69, 2.59, 7.23], [-7.03, 10.63, 7.8], [-5.15, 10.82, 7.82], [-5.17, 7.37, 7.88], [-7.24, 7.53, 8.03], [0.47, 4.23, 9.69], [2.58, 4.14, 9.82], [-7.8, 7.4, 9.87], [-9.64, 7.29, 9.9], [3.28, 5.89, 10.58], [-5.18, 12.34, 10.63], [-5.16, 9.07, 10.69], [-7.26, 8.94, 10.77], [0.49, 5.65, 12.43], [2.58, 5.78, 12.51], [-7.78, 9.06, 12.57], [0.68, 2.59, 12.65], [-7.06, 10.6, 13.31], [-5.2, 10.72, 13.38], [-5.16, 7.41, 13.45], [-7.25, 7.54, 13.53], [0.49, 4.24, 15.17], [2.58, 4.11, 15.26], [-7.78, 7.42, 15.32], [-9.64, 7.3, 15.39], [3.26, 5.89, 16.05], [-5.2, 12.36, 16.13], [-5.16, 9.08, 16.19], [-7.25, 8.94, 16.27], [0.49, 5.65, 17.92], [2.58, 5.78, 18.0], [-7.78, 9.06, 18.06], [0.68, 2.59, 18.14], [-7.06, 10.6, 18.8], [-5.2, 10.72, 18.87], [-5.16, 7.41, 18.94], [-7.25, 7.54, 19.02], [0.49, 4.24, 20.64], [2.59, 4.12, 20.74], [-7.76, 7.43, 20.84], [-9.62, 7.3, 20.88], [3.28, 5.89, 21.54], [-5.18, 12.37, 21.62], [-5.15, 9.08, 21.66], [-7.26, 8.98, 21.79], [0.5, 5.57, 23.3], [2.54, 5.74, 23.47], [-7.77, 9.06, 23.6], [0.69, 2.56, 23.65], [-7.05, 10.65, 24.3], [-5.15, 10.71, 24.33], [-5.06, 7.4, 24.43], [-7.11, 7.65, 24.56], [-4.67, 5.69, 6.94], [-2.68, 5.78, 7.03], [-2.74, 2.52, 7.46], [0.69, 9.18, 7.23], [-1.87, 4.04, 7.8], [0.02, 4.23, 7.82], [-0.0, 0.78, 7.88], [3.08, 7.53, 8.03], [-4.69, 4.23, 9.69], [-2.58, 4.14, 9.82], [2.53, 7.4, 9.87], [0.69, 7.29, 9.9], [-1.88, 5.89, 10.58], [-0.02, 5.75, 10.63], [-0.0, 2.48, 10.69], [-2.1, 2.35, 10.77], [-4.67, 5.65, 12.43], [-2.58, 5.78, 12.51], [-2.62, 2.47, 12.57], [0.68, 9.18, 12.65], [-1.9, 4.0, 13.31], [-0.04, 4.13, 13.38], [-0.0, 0.81, 13.45], [3.07, 7.54, 13.53], [-4.67, 4.24, 15.17], [-2.58, 4.11, 15.26], [2.54, 7.42, 15.32], [0.68, 7.3, 15.39], [-1.9, 5.89, 16.05], [-0.04, 5.76, 16.13], [-0.0, 2.48, 16.19], [-2.09, 2.35, 16.27], [-4.67, 5.65, 17.92], [-2.58, 5.78, 18.0], [-2.62, 2.47, 18.06], [0.68, 9.18, 18.14], [-1.9, 4.0, 18.8], [-0.04, 4.13, 18.87], [-0.0, 0.81, 18.94], [3.07, 7.54, 19.02], [-4.68, 4.26, 20.65], [-2.59, 4.12, 20.75], [2.55, 7.42, 20.8], [0.69, 7.29, 20.87], [-1.91, 5.88, 21.58], [-0.06, 5.75, 21.57], [0.03, 2.49, 21.67], [-2.05, 2.35, 21.74], [-4.6, 5.64, 23.42], [-2.5, 5.76, 23.65], [-2.66, 2.44, 23.5], [0.68, 9.23, 23.44], [-1.85, 3.87, 24.38], [0.01, 4.13, 24.38], [-0.16, 0.82, 24.43], [2.81, 7.47, 24.44], [-3.52, 9.73, 37.85], [-2.26, 8.71, 35.58], [-4.79, 10.76, 33.35], [-3.54, 9.7, 31.11], [-2.27, 8.69, 28.86], [-3.94, 8.16, 26.75], [-0.76, 9.29, 37.85], [0.5, 8.27, 35.58], [-2.03, 10.32, 33.35], [-0.76, 9.24, 31.11], [0.48, 8.24, 28.64], [-1.26, 7.74, 26.43], [3.02, 6.22, 37.85], [-6.04, 11.79, 35.58], [1.75, 7.24, 33.35], [3.0, 6.27, 31.11], [-6.08, 11.73, 28.97], [2.79, 4.42, 26.37], [-4.55, 12.37, 37.85], [-3.29, 11.35, 35.58], [4.5, 6.8, 33.35], [-4.57, 12.38, 31.15], [-3.33, 11.27, 28.91], [-4.86, 10.73, 26.66], [-6.96, 5.34, 37.85], [-5.7, 4.31, 35.58], [-8.23, 6.36, 33.35], [-7.0, 5.32, 31.16], [-5.77, 4.27, 28.95], [-2.15, 10.37, 26.48], [-4.2, 4.9, 37.85], [-2.95, 3.87, 35.58], [-5.47, 5.92, 33.35], [-4.25, 4.89, 31.17], [-3.03, 3.93, 28.91], [-4.56, 3.42, 26.58], [-3.17, 2.26, 37.85], [-1.91, 1.24, 35.58], [-4.44, 3.29, 33.35], [-3.22, 2.28, 31.08], [-1.96, 1.38, 28.83], [1.93, 7.45, 26.37], [-0.42, 1.82, 37.85], [-9.48, 7.39, 35.58], [-1.69, 2.85, 33.35], [-0.48, 1.89, 31.14], [-9.57, 7.43, 28.99], [4.44, 6.69, 26.84], [-7.99, 7.98, 37.85], [-6.73, 6.95, 35.58], [1.06, 2.41, 33.35], [-8.06, 8.04, 31.15], [-6.85, 6.95, 29.0], [-8.38, 6.3, 26.71], [-5.24, 7.54, 37.85], [-3.98, 6.51, 35.58], [-6.51, 8.56, 33.35], [-5.29, 7.54, 31.18], [-4.06, 6.54, 29.02], [-5.62, 5.93, 26.77], [-2.48, 7.1, 37.85], [-1.23, 6.07, 35.58], [-3.75, 8.12, 33.35], [-2.48, 7.09, 31.14], [-1.21, 6.12, 28.83], [-2.91, 5.64, 26.74], [-1.45, 4.46, 37.85], [-0.19, 3.44, 35.58], [-2.72, 5.49, 33.35], [-1.49, 4.5, 31.12], [-0.27, 3.54, 28.88], [-1.82, 3.24, 26.46], [1.3, 4.02, 37.85], [-7.76, 9.59, 35.58], [0.03, 5.05, 33.35], [1.27, 4.1, 31.1], [-7.87, 9.64, 28.83], [0.84, 2.38, 26.68], [-6.27, 10.17, 37.85], [-5.01, 9.15, 35.58], [2.78, 4.61, 33.35], [-6.32, 10.17, 31.14], [-5.17, 9.12, 28.91], [-6.72, 8.38, 26.53], [0.27, 6.66, 37.85], [1.53, 5.63, 35.58], [-1.0, 7.68, 33.35], [0.28, 6.67, 31.05], [1.62, 5.71, 28.73], [0.12, 5.16, 26.55]], "largest_force_eV_per_A": 0.016}, "run_times": ["structure search with the learned potential PET-MAD and D3 (258 atoms): 764 s on 16 vCPUs (AMD EPYC).", "r²SCAN+rVV10 potentials and edges of a bulk crystal in our DFT code (16 atoms): 9 s on 16 vCPUs (AMD EPYC).", "HSE06 band edges of a bulk crystal in our DFT code (16 atoms): 14 s on 16 vCPUs (AMD EPYC).", "r²SCAN+rVV10 relaxation of a slab in our DFT code, 3 runs (90 to 258 atoms): 136 to 837 s each on 16 vCPUs (AMD EPYC).", "r²SCAN+rVV10 single point of a slab in our DFT code (258 atoms): 615 s on 60 vCPUs (Intel Xeon).", "r²SCAN+rVV10 single point of a slab in our DFT code, 2 runs (90 to 168 atoms): 162 to 241 s each on 16 vCPUs (AMD EPYC)."]}